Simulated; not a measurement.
{"formula": "Ba3Sc2Ge4O14", "space_group": "C2", "property": "surface energy and band edges", "of": {"face": "(1 1 0)", "terminations": ["O, with Ba (out of BaO) at 0.51 Å and GeO at 1.45 Å beneath it as cut", "O (out of BaO), with Ba at 0.90 Å beneath it as cut"]}, "method": {"name": "r²SCAN on a slab", "program": "dft"}, "notes": ["The cut isn't flat, but goes round some atoms.", "The cut breaks 10.7 Ba–O (2.71 to 2.94 Å), 2.1 Ge–O (1.81 Å) and 2.1 Sc–O (2.13 Å) bonds per nm², besides 2.1 Ba–O (3.38 Å) contacts, for the two new faces together.", "The slab's two sides differ, so its energy and stress are their means, and any pair of numbers is in the order of the terminations.", "The slab is bare and stoichiometric. A learned potential (PET-OMat) chose its cut.", "The remaining notes are on the crystal's structure and ground state.", "The gap in r²SCAN is typically 20 to 30% too narrow, by our tests."], "caution": "Some of these results are doubtful; see the notes after them.", "structure": {"cell": {"a": 15.1, "b": 8.331, "c": 5.438, "beta": 91.66}, "sites": [["Ba", "2a", 0, 0, 0], ["Ba", "4c", 0.209, 0.6665, 0.9862], ["Sc", "2a", 0, 0.4537, 0], ["Sc", "2b", 0, 0.6641, 0.5], ["Ge", "4c", 0.1258, 0.3338, 0.4705], ["Ge", "4c", 0.1683, 0.9588, 0.5112], ["O", "4c", 0.0612, 0.2683, 0.224], ["O", "4c", 0.0673, 0.6162, 0.199], ["O", "4c", 0.0881, 0.8417, 0.6478], ["O", "4c", 0.0917, 0.4733, 0.687], ["O", "4c", 0.1575, 0.156, 0.6421], ["O", "4c", 0.1746, 0.9543, 0.1981], ["O", "4c", 0.2288, 0.3985, 0.3406]], "relaxed_in": "r²SCAN", "starting_structure": "a guess, made by putting other elements into another crystal's structure, and relaxing or resizing it with learned potentials", "slab": {"atoms": 69, "thickness_A": 21.9, "surface_cell": {"a": 5.44, "b": 8.62, "gamma": 91.5}}}, "values": {"mean_surface_energy_J_per_m2": null, "ionisation_energy_eV": null, "electron_affinity_eV": null}, "ground_state": {"method": "r²SCAN", "program": "dft", "energy_above_hull_meV_per_atom": 1, "magnetic_order": "none"}, "notes_on_the_results": {"notes": ["As cut, the slab has an electric field inside, from a polar cut or from charge that passes between its sides, and it wasn't relaxed. Another termination of this face needn't have one. Such a field tilts a slab's levels, and makes its energy depend on its thickness. So its figures are unreliable, and none is given as a value."], "on_the_method": {"known_error": "None applies, since it gives no value."}}, "run_times": {"this_property": ["The learned potential PET-OMat, first guess at the structure, which DFT may not use (23 atoms): 9 s on 4 vCPUs (Intel Xeon).", "The learned potential PET-OMat, screening and relaxations of candidate slabs, 5 runs (at most 128 atoms): from 1.9 min (1 face) to 14 min (14 faces) on 16 vCPUs (AMD EPYC), summing to 27 min.", "r²SCAN single point, 15 runs: from 11 s (69 atoms, 4 k-points, cell with vacuum) to 12 min (69 atoms, 49 k-points, cell with vacuum) on 16 vCPUs, summing to 43 min.", "r²SCAN single point, 5 runs (23 atoms): from 29 s (45 k-points) to 40 s (48 k-points) on 4 vCPUs (Intel Xeon), summing to 2.9 min.", "r²SCAN relaxation in a fixed cell, 4 runs (cell with vacuum): from 29 s (46 atoms, 6 k-points, 6 steps) to 3.2 min (69 atoms, 6 k-points, 11 steps) on 16 vCPUs, summing to 6.0 min.", "r²SCAN single point with band energies, 2 runs (cell with vacuum): 58 s (69 atoms, 12 k-points, bands at 22 k-points) and 2.0 min (115 atoms, 9 k-points, bands at 17 k-points) on 16 vCPUs (AMD EPYC).", "r²SCAN single point with band energies, 2 runs (23 atoms, bands at 1 k-point): 18 s (18 k-points) and 25 s (30 k-points) on 4 vCPUs (Intel Xeon).", "HSE06 single point with band energies (23 atoms, 18 k-points, bands at 1 k-point): 24 s on 16 vCPUs (Intel Xeon).", "HSE06 single point (69 atoms, 4 k-points, cell with vacuum): 83 s on 16 vCPUs (AMD EPYC).", "Together these used 22 vCPU-hours.", "These runs were for 5 cuts of its faces together."]}}